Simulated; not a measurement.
{"formula": "Zr4Pt2O", "space_group": "Fd-3m", "property": "Bader charges", "method": {"name": "r²SCAN, with Bader's analysis of the density", "program": "our DFT code", "known_error": "In our tests on over 100 crystals, our DFT code's and VASP's mean charges of an element differed by 0.01 e in the median, and by about 0.3 e at most, in perchlorates, where our DFT code's match a calculation with all the electrons."}, "notes": ["Sites are numbered by element in the order of the structure's list, and are given only where an element's atoms differ by 0.05 e or more.", "A Bader charge is not an oxidation state: in a salt it's usually smaller, and in an alloy it also counts how the atoms share the space.", "Our own script averages the atoms' charges, and gives any maximum of the density on a bond between two like atoms of a non-metal or metalloid to those atoms.", "Electrons between the atoms, as in an electride, count as an atom's unless the density has a maximum there.", "The values leave out spin–orbit coupling."], "structure": {"origin_choice": 2, "cell": {"a": 12.53}, "sites": [["Zr", "16c", 0, 0, 0], ["Zr", "48f", 0.4393, 0.125, 0.125], ["Pt", "32e", 0.221, 0.221, 0.221], ["O", "16d", 0.5, 0.5, 0.5]], "relaxed_in": "r²SCAN", "starting_structure": "a guess, made by putting other elements into another crystal's structure, and relaxing or resizing it with learned potentials"}, "values": {"mean_charges_e": {"Zr": 1.57, "Pt": -2.4, "O": -1.48}, "charges_of_unlike_sites_e": {"Zr1": 1.65, "Zr2": 1.55}, "mean_basin_volumes_Å3": {"Zr": 14.3, "Pt": 27.3, "O": 11.1}}, "ground_state": {"method": "r²SCAN", "program": "our DFT code", "energy_above_hull_meV_per_atom": 12, "magnetic_order": "none"}, "run_times": {"this_property": ["Our DFT code, r²SCAN single point with Bader charges (28 atoms, 6×6×6 k-mesh): 28 s on 16 vCPUs (Intel Xeon)."]}}